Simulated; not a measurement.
{"series": "Reactions of MoHCp(CO)3 in the gas: insertion at Mo–H", "what_changes": "the other molecule", "about": "These values are gathered from the members' own records, and the series may have further members that aren't given here. A pair of members is compared in the methods that have both. The methods disagree on it if two put it in opposite orders, each by more than any stated margin, and it's otherwise too close to tell if one is within that margin. Signs are counted likewise. A percentage is null where the mean size is within the margin. Agreement between methods doesn't show that they're right.", "quantities": [{"quantity": "the reaction's enthalpy at 298 K, in kJ/mol", "methods_and_checks": ["Single points in def2-TZVPD in PySCF, on ωB97X-D3(BJ) structures (or in a few cases ωB97X-V's) that the learned potential OrbMol-v2 proposed, with harmonic thermal terms. Each is one reaction of free molecules in the gas, which was listed by rule, and the pair may react faster in another way. Against measurements on small molecules, ωB97M-V missed three of our five marks. Its reaction enthalpies are off by 7 kJ/mol on average (8%) in 27 cases with no transition metal, which passed, and by 20 (24%) in 14 with one, which missed. Its 16 rates of abstraction are off threefold on average, which passed. Its 12 other rates are off twentyfold, and their changes between like cases by 106%, which missed. The worst are its only two of transition metals: Ti(NMe2)4 with NH3 is ten million times too slow, for no known reason, and Fe(CO)4 with H2, which changes spin, 20,000 times too fast. Its 20 activation energies are off by 7 kJ/mol (42%), which missed. In that order CCSD(T), which lacks that Ti case, is off by 6%, 16%, elevenfold, eightfold and 21%. Four more cases have no calculated rate. Nearly all the rates are of silanes and germanes, and none is of Mo, W, Ru, Rh or Ir, nor of an exchange between centres, a silylation, an addition to an oxo or a transfer of O."], "members": [{"member": "MoHCp(CO)3 + SiCl2 → Mo(SiHCl2)Cp(CO)3 (Cp is cyclopentadienyl, C5H5)", "note": "Its own record has doubts.", "ωB97M-V": -192.4, "PW6B95-D3(BJ)": -201.8, "PBE0-D3(BJ)": -212.1, "r²SCAN-D4": -208.7}, {"member": "MoHCp(CO)3 + SiF2 → Mo(SiHF2)Cp(CO)3 (Cp is cyclopentadienyl, C5H5)", "note": "Its own record has doubts.", "ωB97M-V": -173.5, "PW6B95-D3(BJ)": -187.5, "PBE0-D3(BJ)": -197.8, "r²SCAN-D4": -203.0}, {"member": "MoHCp(CO)3 + SiH2 → Mo(SiH3)Cp(CO)3 (Cp is cyclopentadienyl, C5H5)", "note": "Its own record has doubts.", "ωB97M-V": -261.7, "PW6B95-D3(BJ)": -277.5, "PBE0-D3(BJ)": -286.6, "r²SCAN-D4": -289.8}], "agreement": {"margin": 4.0, "all methods": {"on_each_member's_sign": {"agree": 3, "disagree": 0}, "on_each_pair's_order": {"agree": 3, "disagree": 0}}, "PW6B95-D3(BJ) against ωB97M-V": {"on_each_member's_sign": {"agree": 3, "disagree": 0}, "on_each_pair's_order": {"agree": 3, "disagree": 0}, "mean_difference": -13.1, "mean_absolute_difference_as_percent_of_the_mean_size": 6.2, "mean_absolute_difference_in_changes_between_members_as_percent_of_their_mean_size": 7.3}, "PBE0-D3(BJ) against ωB97M-V": {"on_each_member's_sign": {"agree": 3, "disagree": 0}, "on_each_pair's_order": {"agree": 3, "disagree": 0}, "mean_difference": -23.0, "mean_absolute_difference_as_percent_of_the_mean_size": 11.0, "mean_absolute_difference_in_changes_between_members_as_percent_of_their_mean_size": 5.9}, "r²SCAN-D4 against ωB97M-V": {"on_each_member's_sign": {"agree": 3, "disagree": 0}, "on_each_pair's_order": {"agree": 3, "disagree": 0}, "mean_difference": -24.6, "mean_absolute_difference_as_percent_of_the_mean_size": 11.8, "mean_absolute_difference_in_changes_between_members_as_percent_of_their_mean_size": 15.0}}}, {"quantity": "the enthalpy of the fastest path's highest saddle over the free reactants at 298 K, in kJ/mol", "methods_and_checks": ["Single points in def2-TZVPD in PySCF, on ωB97X-D3(BJ) structures (or in a few cases ωB97X-V's) that the learned potential OrbMol-v2 proposed, with harmonic thermal terms. Each is one reaction of free molecules in the gas, which was listed by rule, and the pair may react faster in another way. Against measurements on small molecules, ωB97M-V missed three of our five marks. Its reaction enthalpies are off by 7 kJ/mol on average (8%) in 27 cases with no transition metal, which passed, and by 20 (24%) in 14 with one, which missed. Its 16 rates of abstraction are off threefold on average, which passed. Its 12 other rates are off twentyfold, and their changes between like cases by 106%, which missed. The worst are its only two of transition metals: Ti(NMe2)4 with NH3 is ten million times too slow, for no known reason, and Fe(CO)4 with H2, which changes spin, 20,000 times too fast. Its 20 activation energies are off by 7 kJ/mol (42%), which missed. In that order CCSD(T), which lacks that Ti case, is off by 6%, 16%, elevenfold, eightfold and 21%. Four more cases have no calculated rate. Nearly all the rates are of silanes and germanes, and none is of Mo, W, Ru, Rh or Ir, nor of an exchange between centres, a silylation, an addition to an oxo or a transfer of O."], "members": [{"member": "MoHCp(CO)3 + SiCl2 → Mo(SiHCl2)Cp(CO)3 (Cp is cyclopentadienyl, C5H5)", "note": "Its own record has doubts.", "ωB97M-V": 46.5, "PW6B95-D3(BJ)": 23.9, "PBE0-D3(BJ)": 20.7, "r²SCAN-D4": 18.9}, {"member": "MoHCp(CO)3 + SiF2 → Mo(SiHF2)Cp(CO)3 (Cp is cyclopentadienyl, C5H5)", "note": "Its own record has doubts.", "ωB97M-V": 102.4, "PW6B95-D3(BJ)": 78.1, "PBE0-D3(BJ)": 78.6, "r²SCAN-D4": 69.2}, {"member": "MoHCp(CO)3 + SiH2 → Mo(SiH3)Cp(CO)3 (Cp is cyclopentadienyl, C5H5)", "note": "Its own record has doubts.", "ωB97M-V": -57.1, "PW6B95-D3(BJ)": -88.8, "PBE0-D3(BJ)": -92.1, "r²SCAN-D4": -102.7}], "agreement": {"margin": 4.0, "all methods": {"on_each_member's_sign": {"agree": 3, "disagree": 0}, "on_each_pair's_order": {"agree": 3, "disagree": 0}}, "PW6B95-D3(BJ) against ωB97M-V": {"on_each_member's_sign": {"agree": 3, "disagree": 0}, "on_each_pair's_order": {"agree": 3, "disagree": 0}, "mean_difference": -26.2, "mean_absolute_difference_as_percent_of_the_mean_size": 38.2, "mean_absolute_difference_in_changes_between_members_as_percent_of_their_mean_size": 5.7}, "PBE0-D3(BJ) against ωB97M-V": {"on_each_member's_sign": {"agree": 3, "disagree": 0}, "on_each_pair's_order": {"agree": 3, "disagree": 0}, "mean_difference": -28.2, "mean_absolute_difference_as_percent_of_the_mean_size": 41.1, "mean_absolute_difference_in_changes_between_members_as_percent_of_their_mean_size": 7.0}, "r²SCAN-D4 against ωB97M-V": {"on_each_member's_sign": {"agree": 3, "disagree": 0}, "on_each_pair's_order": {"agree": 3, "disagree": 0}, "mean_difference": -35.5, "mean_absolute_difference_as_percent_of_the_mean_size": 51.7, "mean_absolute_difference_in_changes_between_members_as_percent_of_their_mean_size": 11.3}}}]}